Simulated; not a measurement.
{"material": "P4₂/mnm SnO₂(101) on P6₃/mmc WSe₂(0001)", "family": "junctions of semiconductors and insulators", "design": {"substrate": "WSe2", "film": "SnO2", "fit": 1}, "method": "One abrupt interface between two stoichiometric slabs in vacuum, at 0 K, with the film strained to the substrate. Indices are on the axes of each space group's standard setting. Each crystal was relaxed beforehand in r²SCAN+rVV10 in VASP. The learned potential PET-MAD ranked its faces and endings, and with D3 chose the arrangement, and but for magnetic metals and some other magnets set the film's thinning and inner displacements and each slab's far face, which DFT holds as they are. r²SCAN+rVV10 in our DFT code (PAW, 480 eV, dipole correction) relaxed up to 6 Å on each side of the interface, and the same atoms of each slab alone, for up to three pairs of endings. The values are those of the pair with the highest work of separation less the cost of its two cuts, which is the potential's less what the bare slabs gain in DFT. Band edges are those of the unstrained bulk crystals in HSE06, plus any spin–orbit shift from r²SCAN in VASP, lined up by the atoms' potentials in each slab's middle, and followed to the interface along any field there.", "check_against_measurements": {"summary": "The valence offsets were compared with published measurements on 103 pairs, whatever face was measured, and the conduction offsets on 40, many of them derived from measured gaps. They were 0.91 and 0.93 eV off (root mean square). Half of the valence offsets were within 0.38 eV, but 19 missed by over 1 eV, and the worst by 3.9 eV. Sorted afterwards, those with a face that is said to be made neutral by a partly filled plane, or with a warning of a field, did no better than predicting no change, and those with a gap of over 6 eV were about 1.2 eV off. The work and the dipole are unchecked. About a fifth of the library was added after this comparison: most of its magnets, ordered alloys and semimetals, every crystal of over 24 atoms, and those with Pr, Nd or a noble gas.", "properties": {"valence offset": {"bar": "missed, with a mean error in a change of 0.92 eV, against a bar of 0.35 and 1.76 for predicting no change", "least_change_taken_as_resolved": "0.95 eV"}, "conduction offset": {"bar": "missed, with a mean error in a change of 0.70 eV, against a bar of 0.35 and 1.42 for predicting no change", "least_change_taken_as_resolved": "0.95 eV"}}}, "warnings": ["Nothing tests how far the two crystals would react in time, or whether this interface could be grown. Other faces, endings or oxygen contents can give very different values."], "caution": "Some of these results are doubtful; see the notes after them.", "substrate": {"formula": "WSe2", "space_group": "P6_3/mmc", "lattice_lengths_A": [3.299, 3.299, 13.083], "face": "(0001)", "cells_in_the_ending": 1, "outer_planes_before_relaxing": "Se, W at 1.7 Å", "on_the_relaxed_bare_face": "each element's outermost atom lies at a depth of 0.0 Å for Se and 1.7 Å for W", "hse06_gap_eV": 1.42, "r2scan_rvv10_gap_without_spin_orbit_coupling_eV": 1.12, "spin_orbit_coupling_included": true, "bare_ionisation_energy_eV": 5.12, "bare_electron_affinity_eV": 3.7}, "film": {"formula": "SnO2", "space_group": "P4_2/mnm", "lattice_lengths_A": [4.752, 4.752, 3.205], "face": "(101)", "cells_in_the_ending": 1, "outer_planes_before_relaxing": "O₂, Sn₂ at 0.8 Å, O₂ at 1.6 Å, O₂ at 2.7 Å", "on_the_relaxed_bare_face": "each element's outermost atom lies at a depth of 0.0 Å for O and 0.8 Å for Sn", "note": "The lattice lengths are the unstrained crystal's, and the bare levels the strained film's.", "hse06_gap_eV": 2.85, "r2scan_rvv10_gap_without_spin_orbit_coupling_eV": 1.75, "spin_orbit_coupling_included": true, "bare_ionisation_energy_eV": 8.6, "bare_electron_affinity_eV": 5.74}, "fit": "2 cells of SnO₂(101) on 6 of WSe₂(0001), with [10-1] along [1-100], in 56.6 Å² and 156 atoms; the film is strained by +4.2% and −0.3% in the plane and −1.6% along its normal", "values": {"valence_offset_eV": -2.66, "conduction_offset_eV": -1.22, "work_of_separation_J_per_m2": 0.48, "shortest_distance_across_A": 2.88, "interface_dipole_eV": 0.82, "alignment": "staggered (type II), with the lower conduction edge in SnO₂ and the higher valence edge in WSe₂"}, "standard_errors": {"valence_offset_eV": 0.2, "conduction_offset_eV": 0.2, "interface_dipole_eV": 0.2}, "definitions": {"valence_offset_eV": "The film's valence edge less the substrate's.", "conduction_offset_eV": "The film's conduction edge less the substrate's.", "work_of_separation_J_per_m2": "The energy to part the interface into two relaxed slabs, with the film still strained.", "shortest_distance_across_A": "The shortest distance between an atom of the substrate and one of the film.", "interface_dipole_eV": "How far joining raises the film's levels against the substrate's, from where a common vacuum level puts them.", "standard_errors": "Rough allowances for tied endings, a field in a slab, charge in r²SCAN's bands or a semimetal's gap on the k-mesh. They aren't statistical, and leave out the method's own error."}, "search": ["the learned potential PET-MAD, with D3's dispersion, relaxed 32 placings, and has a work of separation of 0.48 J/m² for this one", "WSe₂ ends, before relaxing and in one cell of its face, in Se, W at 1.7 Å", "SnO₂ ends, before relaxing and in one cell of its face, in O₂, Sn₂ at 0.8 Å, O₂ at 1.6 Å, O₂ at 2.7 Å"], "other_endings": [], "bonding": "shortest distance across 2.88 Å (O–Se, the film's atom first); contacts within 1.17 times their covalent radii and 0.7 Å of both atoms' shortest: none", "structure": {"cell_A": [[0.0, 5.715, 0.0], [-9.898, 0.0, 0.0], [0.0, 0.0, 56.0]], "symbols": "Se W Se Se W Se Se W Se Se W Se Se W Se Se W Se Se W Se Se W Se Se W Se Se W Se Se W Se Se W Se Se W Se Se W Se Se W Se Se W Se Se W Se Se W Se Se W Se Se W Se Se W Se Se W Se Se W Se Se W Se O O Sn Sn O O O O Sn Sn O O O O Sn Sn O O O O Sn Sn O O O O Sn Sn O O O O Sn Sn O O O O Sn Sn O O O O Sn Sn O O O O Sn Sn O O O O Sn Sn O O O O Sn Sn O O O O Sn Sn O O O O Sn Sn O O O O Sn Sn O O", "substrate_atoms": 72, "positions_from_the_learned_potential_A": [[-4.94, 0.95, 6.57], [-6.59, 1.9, 8.23], [-4.95, 0.95, 9.89], [-6.6, 1.9, 13.21], [-4.95, 0.95, 14.87], [-6.6, 1.9, 16.54], [-4.95, 0.95, 19.75], [-6.6, 1.9, 21.41], [-4.95, 0.95, 23.08], [-6.59, 0.0, 26.29], [-4.94, 4.76, 27.95], [-6.61, 5.71, 29.59], [-6.59, 3.8, 6.57], [-8.24, 4.76, 8.23], [-6.59, 3.8, 9.89], [-8.25, 4.76, 13.21], [-6.6, 3.81, 14.87], [-8.25, 4.76, 16.54], [-6.6, 3.81, 19.75], [-8.25, 4.76, 21.41], [-6.6, 3.81, 23.08], [-8.24, 2.85, 26.28], [-6.6, 1.91, 27.95], [-8.26, 2.85, 29.61], [-1.64, 0.95, 6.57], [-3.3, 1.9, 8.23], [-1.65, 0.95, 9.89], [-3.3, 1.9, 13.21], [-1.65, 0.95, 14.87], [-3.3, 1.9, 16.54], [-1.65, 0.95, 19.75], [-3.3, 1.9, 21.41], [-1.65, 0.95, 23.08], [-3.3, 5.71, 26.28], [-1.65, 4.75, 27.94], [-3.29, 5.71, 29.62], [-3.29, 3.8, 6.57], [-4.95, 4.76, 8.23], [-3.3, 3.8, 9.89], [-4.95, 4.76, 13.21], [-3.3, 3.81, 14.87], [-4.95, 4.76, 16.54], [-3.3, 3.81, 19.75], [-4.95, 4.76, 21.41], [-3.3, 3.81, 23.08], [-4.95, 2.86, 26.29], [-3.29, 1.9, 27.94], [-4.94, 2.86, 29.6], [-8.24, 0.95, 6.57], [-9.89, 1.9, 8.23], [-8.24, 0.95, 9.89], [-0.0, 1.9, 13.21], [-8.25, 0.95, 14.87], [-0.0, 1.9, 16.54], [-8.25, 0.95, 19.75], [-0.0, 1.9, 21.41], [-8.25, 0.95, 23.08], [-9.9, 5.71, 26.27], [-8.25, 4.75, 27.93], [-9.89, 5.7, 29.59], [-9.89, 3.8, 6.57], [-1.65, 4.76, 8.23], [-9.89, 3.8, 9.89], [-1.65, 4.76, 13.21], [-0.0, 3.81, 14.87], [-1.65, 4.76, 16.54], [-0.0, 3.81, 19.75], [-1.65, 4.76, 21.41], [-0.0, 3.81, 23.08], [-1.65, 2.85, 26.28], [-0.0, 1.89, 27.93], [-1.65, 2.85, 29.58], [-8.76, 4.12, 49.43], [-8.13, 1.25, 49.43], [-7.39, 5.35, 48.6], [-9.49, 2.49, 48.6], [-0.71, 0.77, 47.94], [-1.32, 3.63, 47.94], [-8.74, 2.28, 46.72], [-8.14, 5.14, 46.72], [-7.17, 3.45, 46.05], [-9.71, 0.59, 46.05], [-0.71, 4.62, 45.27], [-1.33, 1.76, 45.27], [-8.77, 0.48, 44.2], [-8.11, 3.33, 44.2], [-7.2, 1.64, 43.43], [-9.68, 4.5, 43.43], [-0.69, 2.8, 42.66], [-1.35, 5.66, 42.66], [-8.77, 4.41, 41.58], [-8.11, 1.55, 41.58], [-7.2, 5.57, 40.81], [-9.68, 2.71, 40.81], [-0.69, 1.01, 40.04], [-1.35, 3.87, 40.05], [-8.77, 2.62, 38.97], [-8.11, 5.48, 38.97], [-7.2, 3.78, 38.2], [-9.68, 0.92, 38.2], [-0.69, 4.94, 37.43], [-1.35, 2.09, 37.43], [-8.76, 0.8, 36.34], [-8.13, 3.66, 36.35], [-7.24, 1.96, 35.6], [-9.65, 4.82, 35.59], [-0.72, 3.14, 34.89], [-1.31, 0.28, 34.88], [-8.73, 4.64, 33.68], [-8.14, 1.77, 33.68], [-7.03, 0.04, 33.06], [-9.84, 2.91, 33.04], [-0.75, 1.33, 32.17], [-1.27, 4.18, 32.18], [-3.81, 4.12, 49.43], [-3.18, 1.25, 49.43], [-2.44, 5.35, 48.6], [-4.54, 2.49, 48.6], [-5.66, 0.77, 47.94], [-6.27, 3.63, 47.94], [-3.79, 2.28, 46.72], [-3.19, 5.14, 46.72], [-2.22, 3.45, 46.05], [-4.76, 0.59, 46.05], [-5.65, 4.62, 45.27], [-6.28, 1.76, 45.27], [-3.82, 0.48, 44.2], [-3.16, 3.33, 44.2], [-2.25, 1.64, 43.43], [-4.73, 4.5, 43.43], [-5.64, 2.8, 42.66], [-6.3, 5.66, 42.66], [-3.82, 4.41, 41.58], [-3.16, 1.55, 41.58], [-2.25, 5.57, 40.81], [-4.73, 2.71, 40.81], [-5.64, 1.01, 40.04], [-6.3, 3.87, 40.05], [-3.82, 2.62, 38.97], [-3.16, 5.48, 38.97], [-2.25, 3.78, 38.2], [-4.73, 0.92, 38.2], [-5.64, 4.94, 37.43], [-6.3, 2.09, 37.43], [-3.81, 0.8, 36.35], [-3.17, 3.65, 36.34], [-2.28, 1.96, 35.59], [-4.69, 4.82, 35.6], [-5.68, 3.14, 34.89], [-6.26, 0.28, 34.9], [-3.79, 4.63, 33.67], [-3.2, 1.78, 33.68], [-2.09, 0.06, 33.03], [-4.9, 2.9, 33.04], [-5.69, 1.29, 32.18], [-6.26, 4.15, 32.18]], "relaxed_positions_A": [[-4.94, 0.95, 6.57], [-6.59, 1.9, 8.23], [-4.95, 0.95, 9.89], [-6.6, 1.9, 13.21], [-4.95, 0.95, 14.87], [-6.6, 1.9, 16.54], [-4.95, 0.95, 19.75], [-6.6, 1.9, 21.41], [-4.95, 0.95, 23.08], [-6.59, 0.01, 26.38], [-4.95, 4.77, 28.06], [-6.63, 5.72, 29.68], [-6.59, 3.8, 6.57], [-8.24, 4.76, 8.23], [-6.59, 3.8, 9.89], [-8.25, 4.76, 13.21], [-6.6, 3.81, 14.87], [-8.25, 4.76, 16.54], [-6.6, 3.81, 19.75], [-8.25, 4.76, 21.41], [-6.6, 3.81, 23.08], [-8.24, 2.85, 26.36], [-6.6, 1.91, 28.05], [-8.27, 2.86, 29.71], [-1.64, 0.95, 6.57], [-3.3, 1.9, 8.23], [-1.65, 0.95, 9.89], [-3.3, 1.9, 13.21], [-1.65, 0.95, 14.87], [-3.3, 1.9, 16.54], [-1.65, 0.95, 19.75], [-3.3, 1.9, 21.41], [-1.65, 0.95, 23.08], [-3.31, 5.71, 26.37], [-1.64, 4.76, 28.02], [-3.27, 5.72, 29.72], [-3.29, 3.8, 6.57], [-4.95, 4.76, 8.23], [-3.3, 3.8, 9.89], [-4.95, 4.76, 13.21], [-3.3, 3.81, 14.87], [-4.95, 4.76, 16.54], [-3.3, 3.81, 19.75], [-4.95, 4.76, 21.41], [-3.3, 3.81, 23.08], [-4.95, 2.87, 26.39], [-3.29, 1.9, 28.03], [-4.93, 2.86, 29.7], [-8.24, 0.95, 6.57], [-9.89, 1.9, 8.23], [-8.24, 0.95, 9.89], [0.0, 1.9, 13.21], [-8.25, 0.95, 14.87], [0.0, 1.9, 16.54], [-8.25, 0.95, 19.75], [0.0, 1.9, 21.41], [-8.25, 0.95, 23.08], [-9.9, 5.71, 26.35], [-8.26, 4.75, 28.02], [-9.89, 5.71, 29.68], [-9.89, 3.8, 6.57], [-1.65, 4.76, 8.23], [-9.89, 3.8, 9.89], [-1.65, 4.76, 13.21], [0.0, 3.81, 14.87], [-1.65, 4.76, 16.54], [0.0, 3.81, 19.75], [-1.65, 4.76, 21.41], [0.0, 3.81, 23.08], [-1.65, 2.85, 26.35], [-0.0, 1.9, 28.02], [-1.64, 2.85, 29.67], [-8.76, 4.11, 49.42], [-8.13, 1.25, 49.42], [-7.39, 5.34, 48.58], [-9.49, 2.48, 48.58], [-0.71, 0.77, 47.93], [-1.32, 3.62, 47.93], [-8.74, 2.27, 46.71], [-8.14, 5.13, 46.71], [-7.17, 3.44, 46.03], [-9.71, 0.58, 46.03], [-0.71, 4.61, 45.25], [-1.33, 1.75, 45.25], [-8.77, 0.47, 44.18], [-8.11, 3.33, 44.18], [-7.2, 1.63, 43.41], [-9.68, 4.49, 43.41], [-0.69, 2.79, 42.64], [-1.35, 5.65, 42.65], [-8.77, 4.4, 41.56], [-8.11, 1.54, 41.56], [-7.2, 5.56, 40.8], [-9.68, 2.7, 40.8], [-0.69, 1.01, 40.03], [-1.35, 3.86, 40.03], [-8.77, 2.61, 38.95], [-8.11, 5.47, 38.95], [-7.2, 3.77, 38.18], [-9.68, 0.91, 38.18], [-0.69, 4.93, 37.41], [-1.35, 2.08, 37.41], [-8.76, 0.8, 36.34], [-8.13, 3.65, 36.34], [-7.23, 1.96, 35.57], [-9.65, 4.82, 35.57], [-0.71, 3.12, 34.88], [-1.32, 0.27, 34.87], [-8.73, 4.64, 33.68], [-8.14, 1.78, 33.67], [-7.03, 0.05, 33.03], [-9.83, 2.92, 33.02], [-0.74, 1.32, 32.2], [-1.29, 4.18, 32.2], [-3.81, 4.11, 49.42], [-3.18, 1.25, 49.42], [-2.44, 5.34, 48.58], [-4.54, 2.48, 48.58], [-5.66, 0.77, 47.93], [-6.27, 3.62, 47.93], [-3.79, 2.27, 46.71], [-3.19, 5.13, 46.71], [-2.22, 3.44, 46.03], [-4.76, 0.58, 46.03], [-5.65, 4.61, 45.25], [-6.28, 1.75, 45.25], [-3.82, 0.47, 44.18], [-3.16, 3.33, 44.18], [-2.25, 1.63, 43.41], [-4.73, 4.49, 43.41], [-5.64, 2.79, 42.64], [-6.3, 5.65, 42.65], [-3.82, 4.4, 41.56], [-3.16, 1.54, 41.56], [-2.25, 5.56, 40.8], [-4.73, 2.7, 40.8], [-5.64, 1.01, 40.03], [-6.3, 3.86, 40.03], [-3.82, 2.61, 38.95], [-3.16, 5.47, 38.95], [-2.25, 3.77, 38.18], [-4.73, 0.91, 38.18], [-5.64, 4.93, 37.41], [-6.3, 2.08, 37.41], [-3.8, 0.79, 36.34], [-3.18, 3.65, 36.34], [-2.28, 1.96, 35.57], [-4.7, 4.81, 35.57], [-5.66, 3.12, 34.88], [-6.27, 0.26, 34.88], [-3.8, 4.64, 33.67], [-3.19, 1.79, 33.67], [-2.11, 0.07, 33.01], [-4.89, 2.91, 33.01], [-5.66, 1.28, 32.2], [-6.27, 4.13, 32.2]], "largest_force_eV_per_A": 0.015}, "notes_on_the_results": {"warnings": ["In r²SCAN's narrower gaps the two crystals' bands overlap, so charge that passes between them may make the offsets too small.", "The joined cell has rearranged, moving an atom of W in WSe₂ by 1.9 Å, and another search could end elsewhere.", "Alone, the slab of WSe₂ has rearranged, moving an atom of Se by 1.9 Å, much as in the joined cell. Its bare levels are that slab's, and the work is measured against it."]}, "run_times": ["structure search with the learned potential PET-MAD and D3 (156 atoms): 365 s on 16 vCPUs (AMD EPYC).", "r²SCAN+rVV10 potentials and edges of a bulk crystal in our DFT code, 2 runs (6 atoms): 6 s each on 16 vCPUs (AMD EPYC, Intel Xeon).", "HSE06 band edges of a bulk crystal in our DFT code, 2 runs (6 atoms): 5 to 15 s each on 16 vCPUs (AMD EPYC).", "r²SCAN+rVV10 relaxation of a slab in our DFT code, 3 runs (72 to 156 atoms): 63 to 861 s each on 16 vCPUs (AMD EPYC).", "r²SCAN+rVV10 single point of a slab in our DFT code, 3 runs (72 to 156 atoms): 29 to 287 s each on 16 vCPUs (AMD EPYC)."]}